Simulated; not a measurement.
{"formula": "RaMg2As2", "space_group": "P-3m1", "property": "effective masses", "method": {"name": "r²SCAN+rVV10 without spin–orbit coupling or phonons, as the bare bands' conductivity masses, averaged over each edge's carriers at 300 K", "program": "The DFT code and BoltzTraP2 26.3.1", "known_error": "In our tests against HSE06 with spin–orbit coupling, r²SCAN's mean masses were 8% off for the electrons of 12 semiconductors and 13% off for the holes of nine, which were mostly too light."}, "notes": ["A carrier's mass is the harmonic mean over directions.", "The distance to the next band is the least at one k-point, among the states within 0.1 eV of the edge.", "Spin–orbit coupling on its heavy atoms can change the masses markedly.", "Spin–orbit coupling splits a degenerate valence top, and can make the holes' density-of-states mass lighter.", "The remaining notes are on the crystal's structure and ground state.", "Nearly all the compounds of Ra from which the hull is built are copies of like elements' compounds, so a missing competing phase is likelier than usual.", "The gap in r²SCAN+rVV10 is typically 20 to 30% too narrow, by our tests."], "values": {"electron_mass_mₑ": 0.4, "electron_masses_by_direction_mₑ": {"in the ab plane": 0.3, "along c": 1.3}, "electron_density_of_states_mass_mₑ": 1.2, "effective_density_of_conduction_states_at_300_K_per_cm3": 3.2e+19, "conduction_bottom_at": "M", "distance_to_the_next_conduction_band_eV": 1.72, "hole_mass_mₑ": 0.67, "hole_masses_by_direction_mₑ": {"in the ab plane": 0.59, "along c": 0.93}, "hole_density_of_states_mass_mₑ": 1.5, "effective_density_of_valence_states_at_300_K_per_cm3": 4.8e+19, "valence_top_at": "Γ", "distance_to_the_next_valence_band_eV": 0.0}, "structure": {"cell": {"a": 4.503, "c": 7.931}, "sites": [["Ra", "1a", 0, 0, 0], ["Mg", "2d", "1/3", "2/3", 0.3805], ["As", "2d", "1/3", "2/3", 0.72]], "relaxed_in": "r²SCAN+rVV10", "starting_structure": "a guess, made by putting other elements into another crystal's structure, with its cell estimated from like compounds, by learned potentials and a fit to DFT's volumes"}, "ground_state": {"method": "r²SCAN+rVV10", "program": "dft", "energy_above_hull_meV_per_atom": 0, "magnetic_order": "none"}, "notes_on_the_results": {"notes": ["Two bands meet at the valence top, to within 5 meV."]}, "run_times": {"this_property": ["r²SCAN+rVV10 single point with band energies, 2 runs (5 atoms, 75 k-points): 5 s (bands at 1 k-point) and 10 s (bands at 54 k-points) on 4 vCPUs (AMD EPYC).", "r²SCAN+rVV10 single point with band energies, 5 runs (5 atoms, 75 k-points): from 4 s to 13 s (both of those: bands at 320 k-points) on 16 vCPUs, summing to 40 s.", "BoltzTraP2, band interpolation and Boltzmann transport (5 atoms, 5 bands, 798 irreducible k-points): 29 s on 4 vCPUs (Intel Xeon).", "Together these used 14 vCPU-minutes."]}}